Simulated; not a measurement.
{"series": "Local modes of N_O in α-Al₂O₃, by charge", "what_changes": "the charge", "about": "These values are gathered from the members' own records, and the series may have further members that aren't given here. A pair of members is compared in the methods that have both. The methods disagree on it if two put it in opposite orders, each by more than any stated margin, and it's otherwise too close to tell if one is within that margin. Signs are counted likewise. A percentage is null where the mean size is within the margin. Agreement between methods doesn't show that they're right.", "quantities": [{"quantity": "the harmonic wavenumber of the highest local vibrational mode of the defect's light atoms and their neighbours, in cm⁻¹", "methods_and_checks": ["Plane-wave PAW DFT in VASP, by finite displacements, in cells of 64 to 224 sites. Each method relaxes the defect itself, on one fixed lattice. A mode counts as local only outside the host's phonon bands, so a defect with none may still vibrate faster than one whose mode lies in a gap between them. Another method's value is for the mode that is highest in r²SCAN, though it may not be that method's own highest. It's r²SCAN's value times their ratio, which may be from a smaller cell or fewer k-points. A small v is a vacancy. For modes of heavier atoms, r²SCAN passed a check against 45 measured lines in semiconductors, with none in an oxide. It found no mode for one. Its harmonic values of the rest were 2.0% off on average and 9% at worst, and its changes between defects in one host were 8% off, with the right sign in 269 of the 270 that were over 3%. HSE06 was about 2% off, and PBEsol and RPBE 3 to 4% too low."], "members": [{"member": "-1", "note": "In r²SCAN it lies 8% above the host's phonon bands. The light atom with the largest share is N (75%), which is nearest to Al at 1.82 Å and Al at 1.82 Å.", "r²SCAN": 950.0, "HSE06": 948.0, "PBEsol": 934.0, "RPBE": 946.0}, {"member": "0", "note": "In r²SCAN no such mode was found."}, {"member": "+2", "note": "In r²SCAN no such mode was found."}, {"member": "+3", "note": "In r²SCAN it lies 2% above the host's phonon bands, but so near them that the longest longitudinal optical waves, which the cell lacks, may reach it. The light atom with the largest share is N (55%), which is nearest to O at 1.48 Å and O at 1.51 Å. Its form may be metastable in r²SCAN.", "r²SCAN": 891.0, "HSE06": 965.0, "PBEsol": 886.0, "RPBE": 865.0}], "agreement": {"margin": 10.0, "all methods": {"on_each_member's_sign": {"agree": 2, "disagree": 0}, "on_each_pair's_order": {"agree": 0, "disagree": 1}}, "HSE06 against r²SCAN": {"on_each_member's_sign": {"agree": 2, "disagree": 0}, "on_each_pair's_order": {"agree": 0, "disagree": 1}, "mean_difference": 36.0, "mean_absolute_difference_as_percent_of_the_mean_size": 4.1, "mean_absolute_difference_in_changes_between_members_as_percent_of_their_mean_size": 128.8}, "PBEsol against r²SCAN": {"on_each_member's_sign": {"agree": 2, "disagree": 0}, "on_each_pair's_order": {"agree": 1, "disagree": 0}, "mean_difference": -10.5, "mean_absolute_difference_as_percent_of_the_mean_size": 1.1, "mean_absolute_difference_in_changes_between_members_as_percent_of_their_mean_size": 18.6}, "RPBE against r²SCAN": {"on_each_member's_sign": {"agree": 2, "disagree": 0}, "on_each_pair's_order": {"agree": 1, "disagree": 0}, "mean_difference": -15.0, "mean_absolute_difference_as_percent_of_the_mean_size": 1.6, "mean_absolute_difference_in_changes_between_members_as_percent_of_their_mean_size": 37.3}}}]}